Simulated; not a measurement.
{"formula": "AlSnO(BO3)", "space_group": "Pnma", "property": "effective masses", "method": {"name": "r²SCAN without spin–orbit coupling or phonons, as the bare bands' conductivity masses, averaged over each edge's carriers at 300 K", "program": "The DFT code and BoltzTraP2 26.3.1", "known_error": "In our tests against HSE06 with spin–orbit coupling, r²SCAN's mean masses were 8% off for the electrons of 12 semiconductors and 13% off for the holes of nine, which were mostly too light."}, "notes": ["A carrier's mass is the harmonic mean over directions.", "The distance to the next band is the least at one k-point, among the states within 0.1 eV of the edge.", "Spin–orbit coupling on its heavy atoms can change the masses markedly.", "The remaining notes are on the crystal's structure and ground state.", "The gap in r²SCAN is typically 20 to 30% too narrow, by our tests."], "values": {"electron_mass_mₑ": 1.6, "electron_masses_by_direction_mₑ": {"along b": 1.0, "along c": 1.8, "along a": 2.7}, "electron_density_of_states_mass_mₑ": 4.3, "effective_density_of_conduction_states_at_300_K_per_cm3": 2.2e+20, "conduction_bottom_at": "Γ", "distance_to_the_next_conduction_band_eV": 0.0, "hole_mass_mₑ": 1.2, "hole_masses_by_direction_mₑ": {"along c": 0.84, "along b": 1.3, "along a": 2.1}, "hole_density_of_states_mass_mₑ": 1.3, "effective_density_of_valence_states_at_300_K_per_cm3": 3.7e+19, "valence_top_at": "Γ", "distance_to_the_next_valence_band_eV": 0.23}, "structure": {"cell": {"a": 7.226, "b": 5.69, "c": 7.746}, "sites": [["Al", "4a", 0, 0, 0], ["Sn", "4c", 0.0933, 0.25, 0.3618], ["B", "4c", 0.2743, 0.25, 0.7646], ["O", "4c", 0.1572, 0.25, 0.9034], ["O", "4c", 0.4009, 0.25, 0.3808], ["O", "8d", 0.1637, 0.5419, 0.1928]], "relaxed_in": "r²SCAN", "starting_structure": "a guess, made by putting other elements into another crystal's structure, and relaxing or resizing it with learned potentials"}, "ground_state": {"method": "r²SCAN", "program": "dft", "energy_above_hull_meV_per_atom": 0, "magnetic_order": "none"}, "run_times": {"this_property": ["r²SCAN single point with band energies, 6 runs (28 atoms, 36 k-points): from 9 s (bands at 39 k-points) to 28 s (bands at 320 k-points) on 16 vCPUs (AMD EPYC), summing to 2.0 min.", "BoltzTraP2, band interpolation and Boltzmann transport (28 atoms, 4 bands, 628 irreducible k-points): 14 s on 4 vCPUs (AMD EPYC).", "Together these used 32 vCPU-minutes."]}}